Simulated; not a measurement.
{"formula": "Sr13Al14", "space_group": "C2/m", "property": "Bader charges", "method": {"name": "r²SCAN, with Bader's analysis of the density", "program": "our DFT code", "known_error": "In our tests on over 100 crystals, our DFT code's and VASP's mean charges of an element differed by 0.01 e in the median, and by about 0.3 e at most, in perchlorates, where our DFT code's match a calculation with all the electrons."}, "notes": ["Sites are numbered by element in the order of the structure's list, and are given only where an element's atoms differ by 0.05 e or more.", "A Bader charge is not an oxidation state: in a salt it's usually smaller, and in an alloy it also counts how the atoms share the space.", "Our own script averages the atoms' charges, and gives any maximum of the density on a bond between two like atoms of a non-metal or metalloid to those atoms.", "Electrons between the atoms, as in an electride, count as an atom's unless the density has a maximum there."], "caution": "The crystal's structure or ground state is in some doubt; see the notes after the results.", "values": {"mean_charges_e": {"Sr": 1.22, "Al": -1.13}, "charges_of_unlike_sites_e": {"Sr1": 1.08, "Sr2": 1.23, "Sr3": 1.26, "Sr4": 1.21, "Sr5": 1.23, "Al1": -1.35, "Al2": -0.74, "Al3": -1.27, "Al4": -1.18, "Al5": -1.11, "Al6": -1.12}, "mean_basin_volumes_Å3": {"Sr": 22.9, "Al": 36.4}}, "structure": {"cell": {"a": 16.344, "b": 10.233, "c": 10.195, "beta": 108.83}, "sites": [["Sr", "2a", 0, 0, 0], ["Sr", "4i", 0.1975, 0, 0.5843], ["Sr", "4i", 0.4972, 0, 0.3015], ["Sr", "8j", 0.1404, 0.2189, 0.2759], ["Sr", "8j", 0.1473, 0.2021, 0.868], ["Al", "4g", 0, 0.3642, 0], ["Al", "4h", 0, 0.2224, 0.5], ["Al", "4i", 0.0026, 0, 0.6498], ["Al", "4i", 0.267, 0, 0.1651], ["Al", "4i", 0.3443, 0, 0.9411], ["Al", "8j", 0.1546, 0.3684, 0.5844]], "relaxed_in": "r²SCAN", "starting_structure": "a guess, made by putting other elements into another crystal's structure, and relaxing or resizing it with learned potentials"}, "ground_state": {"method": "r²SCAN", "program": "our DFT code", "energy_above_hull_meV_per_atom": 27, "magnetic_order": "ferromagnetic", "kind_of_order_is_decided_in_this_method": false}, "notes_on_the_results": {"notes": ["The remaining notes are on the crystal's structure and ground state.", "The magnetic order is undecided, since a rougher run with opposed spins, which are slight within the atomic spheres, ended near or below parallel spins and wasn't followed up. DFT often gives a metal weak moments that the real one lacks, so this one's may not be real."]}, "run_times": {"this_property": ["Our DFT code, r²SCAN single point with Bader charges (27 atoms, 5×5×5 k-mesh, spin-polarised): 97 s on 16 vCPUs (AMD EPYC)."]}}